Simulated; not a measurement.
{"formula": "AsPS4", "space_group": "P-1", "property": "orbital make-up of the electronic states", "method": {"name": "r²SCAN+rVV10, with Löwdin's projections of the states", "program": "our DFT code", "known_error": "In our tests on 61 crystals, our DFT code and VASP agreed within 0.05 eV on a centre and 1 point on a share nine times in ten, but another choice of orbitals often changes a share by 10 to 60% of itself, and typically moves a centre by 0.1 eV, or by 0.3 for an early metal's d and 0.7 for a metal's p."}, "notes": ["Our DFT code projects the states on free atoms' orbitals, made orthogonal by Löwdin's method, and our own script averages over energy, so counts and shares are approximate.", "A shell's centre is the mean energy of the middle 80% of its filled states, over all its element's atoms, and its marks are the means around their 10% and 90% points. Its count includes its share of the bonds, so a formally empty shell has one too.", "Energies are from the valence-band top, and states are counted down to −17 eV. A shell may have gaps between its marks, so its centre is a mean and needn't be a level. Weight in a distant band can pull a mark far out, and the centre too.", "The shares of the highest filled and the lowest empty state are means over any states that are degenerate with them. Those within 0.3 eV can differ, since a flatter band nearby can outweigh that state.", "The rest of the states lies in shells that aren't named, such as most elements' outer s, or in no orbital, as between the atoms.", "The remaining notes are on the crystal's structure and ground state.", "The gap in r²SCAN+rVV10 is typically 20 to 30% too narrow, by our tests."], "structure": {"cell": {"a": 6.084, "b": 12.941, "c": 22.266, "alpha": 89.9, "beta": 89.97, "gamma": 88.67}, "sites": [["As", "2i", 0.13, 0.0205, 0.1805], ["As", "2i", 0.1463, 0.7188, 0.4206], ["As", "2i", 0.157, 0.5116, 0.1493], ["As", "2i", 0.3433, 0.5195, 0.6802], ["As", "2i", 0.3566, 0.219, 0.9207], ["As", "2i", 0.3663, 0.0113, 0.6494], ["P", "2i", 0.1144, 0.0599, 0.3227], ["P", "2i", 0.1329, 0.7043, 0.0578], ["P", "2i", 0.1424, 0.4865, 0.3691], ["P", "2i", 0.3556, 0.5585, 0.8226], ["P", "2i", 0.3725, 0.2044, 0.5583], ["P", "2i", 0.384, 0.9869, 0.869], ["S", "2i", 0.0435, 0.9165, 0.3], ["S", "2i", 0.0529, 0.7424, 0.1412], ["S", "2i", 0.059, 0.5919, 0.3081], ["S", "2i", 0.1352, 0.5929, 0.6038], ["S", "2i", 0.1432, 0.5781, 0.894], ["S", "2i", 0.1476, 0.2944, 0.9962], ["S", "2i", 0.1567, 0.3009, 0.5125], ["S", "2i", 0.1696, 0.8605, 0.6495], ["S", "2i", 0.1791, 0.8696, 0.8443], ["S", "2i", 0.2075, 0.6348, 0.7504], ["S", "2i", 0.2541, 0.1366, 0.2504], ["S", "2i", 0.2339, 0.0564, 0.943], ["S", "2i", 0.2347, 0.0589, 0.5562], ["S", "2i", 0.2853, 0.5564, 0.443], ["S", "2i", 0.2847, 0.5587, 0.0561], ["S", "2i", 0.3248, 0.0791, 0.394], ["S", "2i", 0.331, 0.0922, 0.1035], ["S", "2i", 0.3401, 0.7997, 0.0114], ["S", "2i", 0.3485, 0.7939, 0.4962], ["S", "2i", 0.3595, 0.3696, 0.3444], ["S", "2i", 0.3697, 0.361, 0.1496], ["S", "2i", 0.4411, 0.4152, 0.7999], ["S", "2i", 0.4489, 0.2416, 0.6419], ["S", "2i", 0.4568, 0.0918, 0.8077]], "relaxed_in": "r²SCAN+rVV10", "starting_structure": "a guess, made by putting other elements into another crystal's structure, and relaxing or resizing it with learned potentials"}, "values": {"filled_shells": {"As 4s": {"electrons_per_atom": 1.9, "centre_eV": -9.73, "lower_mark_eV": -14.9, "upper_mark_eV": -1.6}, "As 4p": {"electrons_per_atom": 2.6, "centre_eV": null, "lower_mark_eV": null, "upper_mark_eV": -1.7}, "P 3p": {"electrons_per_atom": 2.8, "centre_eV": null, "lower_mark_eV": null, "upper_mark_eV": -3.6}, "S 3p": {"electrons_per_atom": 4.4, "centre_eV": -2.53, "lower_mark_eV": -6.7, "upper_mark_eV": -0.5}}, "shares_within_0.3_eV_of_the_valence_band_top_percent": {"S 3p": 87, "As 4s": 6, "As 4p": 3, "P 3p": 1, "the rest": 3}, "shares_within_0.3_eV_of_the_conduction_band_bottom_percent": {"S 3p": 38, "As 4p": 34, "P 3p": 6, "As 4s": 1, "the rest": 20}, "shares_of_the_highest_filled_state_percent": {"S 3p": 87, "As 4s": 7, "As 4p": 4, "P 3p": 1, "the rest": 2}, "shares_of_the_lowest_empty_state_percent": {"As 4p": 36, "S 3p": 36, "P 3p": 7, "As 4s": 1, "the rest": 19}}, "ground_state": {"method": "r²SCAN+rVV10", "program": "our DFT code", "energy_above_hull_meV_per_atom": 0, "magnetic_order": "none"}, "notes_on_the_results": {"notes": ["Part of As 4p lies far down, among the s bands, which pull its lower mark down to −11.9 eV, and can pull its centre too, which comes out at −4.41 eV, so neither is given as a value.", "Part of P 3p lies far down, among the s bands, which pull its lower mark down to −13.5 eV, and can pull its centre too, which comes out at −7.67 eV, so neither is given as a value."]}, "run_times": {"this_property": ["Our DFT code, r²SCAN+rVV10 single point with density of states (72 atoms, 36 k-points, 135-point k-mesh for the density of states): 12 min on 16 vCPUs (AMD EPYC)."]}}